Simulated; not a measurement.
{"subject": "Diffusion of the Ru vacancy along the coincidence interface of RuAl(110) with Ti(0001)", "series": ["Vacancies, alone or with a guest, diffusing along the coincidence interface of RuAl(110) with Ti(0001), in which the moving element changes", "Diffusion of the Ru vacancy along interfaces of RuAl (CsCl type), in which the liner or cap changes"], "method": "Plane-wave PAW r²SCAN, at a cutoff of 450 eV, with no spin–orbit coupling, zero-point energy, tunnelling or entropy. The periodic cell has 192 sites and one defect, 9.9 Å from its images. Its size is fixed, as are the atoms at its second interface, 12.8 Å away through the RuAl and 9.4 Å on the other side. The perfect crystal's cell has 128 sites, and meshes that are about as dense. A learned potential proposed the defect's forms and the hops between them, some of several atoms at once, from 4.5 Å into the RuAl, where heights are negative, to 1.0 Å beyond the interface. An optimiser of ours then relaxed on r²SCAN's forces the forms that might be lowest, and the forms and saddles of the lowest routes, aiming at 0.03 eV/Å, on 3 k-points and with a Gaussian smearing of 0.25 eV. Those runs had no spin. Hops in which atoms pass from site to site in a ring round the cell, or that take an antisite about half its width from the rest of the defect, were left out. Each relaxed hop was traced from end to end, in steps that move no atom by more than about 1 Å, so a short one may have no points but its ends and its top. No frequencies were calculated. Each energy is a single point on 20 k-points, with a search for lower electronic states, extrapolated from a smearing of 0.15 eV. There the program solves a few k-points and interpolates to the rest, and the search's trials take a coarser mesh. The other methods are such single points on r²SCAN's deciding structures, on 20 k-points, scaled to their own volume of RuAl: PBEsol (360 eV, lengths × 0.9975) and RPBE (360 eV, lengths × 1.0131). Lengths, charges and moments are r²SCAN's. A route is a chain of hops that carries the defect on without end, at least partly along the named direction, and its migration barrier is its highest point over that defect's lowest form. Either element could hop into the vacancy, making antisites near it (up to three in the search's starts), so the defect is any such group that lacks one Ru atom, and it travels whole. Routes that need a second vacancy are left out. The clean interface has the crystal's composition, and a strongly bound defect may mean that a real one doesn't. Each migration barrier counts from the lowest state in its own cell, so where the interface binds the mover it can have a higher one than the crystal and still carry more.", "known_errors": "In random cases without a gap, a second search, twice as hard and on another potential, changed the easiest direction's value by 0.03 eV on average (2% of the mean value), and by over 0.1 eV in 4 of 32, and the other direction's by 0.02 eV on average (1% of the mean value), and by over 0.1 eV in 3 of 32. In tests, mostly of metals' grain boundaries, a new search in a cell of about twice the area changed the easiest direction's value by 0.15 eV on average (8% of the mean value), and by over 0.1 eV in 7 of 12, and the other direction's by 0.13 eV on average (6% of the mean value), and by over 0.1 eV in 3 of 11. One ordered boundary or interface at 0 K isn't a real one, which is more disordered and has many routes. ", "lab_check": "This sort missed its lab check, of activation energies along wires' interfaces. Differences between liners or caps were off by 0.39 eV, or 128% of their measured size. Real liners and caps are often amorphous, and ours are crystals.", "clean_interface": {"method": "r²SCAN", "surface_cells_of_wire_and_partner": [10, 18], "angle_between_their_shortest_lattice_vectors_deg": 5.3, "wire_strain_percent": 0, "partner_principal_strains_percent": [-2.2, -4.2], "wire_thickness_A": 12.8, "partner_thickness_A": 9.5, "wire_atoms_in_a_full_layer": 20, "wire_atoms_added_at_the_interface": 0, "wires_outer_layers": [{"atoms": 20, "spacing_from_the_partners_first_layer_A": 2.24}], "pairs_across_the_interface": {"Al-Ti": {"shortest_A": 2.73, "within_3.37_A": {"pairs_per_nm2": 25.4, "mean_A": 2.95}}, "Ru-Ti": {"shortest_A": 2.46, "within_3.67_A": {"pairs_per_nm2": 31.8, "mean_A": 2.91}}}, "work_of_separation_J_m2": 4.82, "work_of_parting_one_layer_within_the_wire_J_m2": 4.22, "found_by": "learned potentials' searches over translations and the number of the wire's formula units, with the lowest forms relaxed in r²SCAN. The orientation and termination were chosen, and the interface was kept sharp."}, "in_the_perfect_crystal": [{"defect": "the Ru vacancy", "searched": {"PET-MAD": {"starts": 131, "forms": 74, "paths": 24}, "r²SCAN": {"forms": 8, "paths": 1}}, "forms": [{"form": "A", "emptiest_Ru_site_before_it_was_emptied": {"neighbours_A": {"Al": [2.58, 2.58, 2.58, 2.58, 2.58, 2.58, 2.58, 2.58], "Ru": [2.98, 2.98, 2.98, 2.98, 2.98, 2.98]}, "next_atom_beyond_those_A": 4.22, "Voronoi_volume_A3": 13.3}, "nearest_atom_to_that_site_now_A": 2.6, "over_the_lowest_form_eV": {"r²SCAN": 0.0}}, {"form": "B", "antisites": ["Al on Ru, 4.2 Å from the empty site", "Ru on Al, 2.6 Å from the empty site"], "element_of_the_empty_site": "Ru", "emptiest_Ru_site_before_it_was_emptied": {"neighbours_A": {"Al": [2.58, 2.58, 2.58, 2.58, 2.58, 2.58, 2.58, 2.58], "Ru": [2.98, 2.98, 2.98, 2.98, 2.98, 2.98]}, "next_atom_beyond_those_A": 4.22, "Voronoi_volume_A3": 13.3}, "nearest_atom_to_that_site_now_A": 2.35, "over_the_lowest_form_eV": {"r²SCAN": 1.75}}, {"form": "C", "antisites": ["Al on Ru, 3.0 Å from the empty site", "Ru on Al, 4.9 Å from the empty site"], "element_of_the_empty_site": "Ru", "emptiest_Ru_site_before_it_was_emptied": {"neighbours_A": {"Al": [2.58, 2.58, 2.58, 2.58, 2.58, 2.58, 2.58, 2.58], "Ru": [2.98, 2.98, 2.98, 2.98, 2.98, 2.98]}, "next_atom_beyond_those_A": 4.22, "Voronoi_volume_A3": 13.3}, "nearest_atom_to_that_site_now_A": 2.6, "over_the_lowest_form_eV": {"r²SCAN": 1.79}}, {"form": "D", "antisites": ["Al on Ru, 3.0 Å from the empty site", "Ru on Al, 2.6 Å from the empty site"], "element_of_the_empty_site": "Ru", "emptiest_Ru_site_before_it_was_emptied": {"neighbours_A": {"Al": [2.58, 2.58, 2.58, 2.58, 2.58, 2.58, 2.58, 2.58], "Ru": [2.98, 2.98, 2.98, 2.98, 2.98, 2.98]}, "next_atom_beyond_those_A": 4.22, "Voronoi_volume_A3": 13.3}, "nearest_atom_to_that_site_now_A": 2.43, "over_the_lowest_form_eV": {"r²SCAN": 1.82}}, {"form": "E", "antisites": ["Al on Ru, 3.0 Å from the empty site", "Ru on Al, 2.6 Å from the empty site"], "element_of_the_empty_site": "Ru", "emptiest_Ru_site_before_it_was_emptied": {"neighbours_A": {"Al": [2.58, 2.58, 2.58, 2.58, 2.58, 2.58, 2.58, 2.58], "Ru": [2.98, 2.98, 2.98, 2.98, 2.98, 2.98]}, "next_atom_beyond_those_A": 4.22, "Voronoi_volume_A3": 13.3}, "nearest_atom_to_that_site_now_A": 2.35, "over_the_lowest_form_eV": {"r²SCAN": 1.84}}, {"form": "F", "antisites": ["Al on Ru, 5.2 Å from the empty site", "Ru on Al, 4.9 Å from the empty site"], "element_of_the_empty_site": "Ru", "emptiest_Ru_site_before_it_was_emptied": {"neighbours_A": {"Al": [2.58, 2.58, 2.58, 2.58, 2.58, 2.58, 2.58, 2.58], "Ru": [2.98, 2.98, 2.98, 2.98, 2.98, 2.98]}, "next_atom_beyond_those_A": 4.22, "Voronoi_volume_A3": 13.3}, "nearest_atom_to_that_site_now_A": 2.41, "over_the_lowest_form_eV": {"r²SCAN": 1.91}}, {"form": "G", "antisites": ["Al on Ru, 5.2 Å from the empty site", "Ru on Al, 2.6 Å from the empty site"], "element_of_the_empty_site": "Ru", "emptiest_Ru_site_before_it_was_emptied": {"neighbours_A": {"Al": [2.58, 2.58, 2.58, 2.58, 2.58, 2.58, 2.58, 2.58], "Ru": [2.98, 2.98, 2.98, 2.98, 2.98, 2.98]}, "next_atom_beyond_those_A": 4.22, "Voronoi_volume_A3": 13.3}, "nearest_atom_to_that_site_now_A": 2.3, "over_the_lowest_form_eV": {"r²SCAN": 1.95}}, {"form": "H", "antisites": ["Al on Ru, 5.2 Å from the empty site", "Ru on Al, 2.6 Å from the empty site"], "element_of_the_empty_site": "Ru", "emptiest_Ru_site_before_it_was_emptied": {"neighbours_A": {"Al": [2.58, 2.58, 2.58, 2.58, 2.58, 2.58, 2.58, 2.58], "Ru": [2.98, 2.98, 2.98, 2.98, 2.98, 2.98]}, "next_atom_beyond_those_A": 4.22, "Voronoi_volume_A3": 13.3}, "nearest_atom_to_that_site_now_A": 2.32, "over_the_lowest_form_eV": {"r²SCAN": 2.03}}], "main_hops": [{"hop": 1, "between_forms": ["A", "A"], "atoms_that_move_A": [["Ru", 2.97]], "Ru_at_the_top": {"neighbours_A": {"Al": [2.38, 2.38, 2.38, 2.38]}, "next_atom_beyond_those_A": 3.29, "Voronoi_volume_A3": 17.7, "Bader_charge_e": -1.57}, "top_over_its_two_ends_eV": {"r²SCAN": [2.11, 2.11]}, "top_over_the_lowest_form_eV": {"r²SCAN": 2.11}}], "lowest_route_in_any_direction": {"hops_in_a_repeat": 1, "repeat_A": 2.98, "highest_hop": 1, "migration_barrier_eV": {"r²SCAN": 2.11, "PBEsol": 2.19, "RPBE": 1.96}}}], "at_the_interface": [{"defect": "the Ru vacancy", "searched": {"PET-MAD": {"starts": 806, "forms": 167, "paths": 467}, "r²SCAN": {"forms": 10, "paths": 11, "further_tops_looked_at": 10}}, "forms": [{"form": "A", "emptiest_Ru_site_before_it_was_emptied": {"height_A": -3.28, "neighbours_A": {"Al": [2.47, 2.54, 2.58, 2.58, 2.58, 2.59, 2.6, 2.6], "Ru": [2.95, 2.97, 2.97, 2.99, 3.06, 3.16]}, "next_atom_beyond_those_A": 4.19, "Voronoi_volume_A3": 13.2}, "nearest_atom_to_that_site_now_A": 2.36, "over_the_lowest_form_eV": {"r²SCAN": 0.0}}, {"form": "B", "emptiest_Ru_site_before_it_was_emptied": {"height_A": -3.3, "neighbours_A": {"Al": [2.47, 2.53, 2.58, 2.58, 2.58, 2.59, 2.59, 2.59], "Ru": [2.94, 2.95, 2.99, 3.0, 3.07, 3.13]}, "next_atom_beyond_those_A": 4.18, "Voronoi_volume_A3": 13.1}, "nearest_atom_to_that_site_now_A": 2.36, "over_the_lowest_form_eV": {"r²SCAN": 0.02}}, {"form": "C", "emptiest_Ru_site_before_it_was_emptied": {"height_A": -3.29, "neighbours_A": {"Al": [2.47, 2.52, 2.58, 2.58, 2.58, 2.59, 2.59, 2.59], "Ru": [2.94, 2.95, 2.99, 3.0, 3.07, 3.15]}, "next_atom_beyond_those_A": 4.18, "Voronoi_volume_A3": 13.1}, "nearest_atom_to_that_site_now_A": 2.36, "over_the_lowest_form_eV": {"r²SCAN": 0.02}}, {"form": "D", "emptiest_Ru_site_before_it_was_emptied": {"height_A": -3.28, "neighbours_A": {"Al": [2.46, 2.54, 2.57, 2.58, 2.58, 2.59, 2.6, 2.61], "Ru": [2.95, 2.97, 2.97, 2.99, 3.06, 3.14]}, "next_atom_beyond_those_A": 4.18, "Voronoi_volume_A3": 13.1}, "nearest_atom_to_that_site_now_A": 2.35, "over_the_lowest_form_eV": {"r²SCAN": 0.04}}, {"form": "E", "emptiest_Ru_site_before_it_was_emptied": {"height_A": -3.28, "neighbours_A": {"Al": [2.51, 2.51, 2.57, 2.58, 2.59, 2.59, 2.59, 2.6], "Ru": [2.95, 2.95, 2.99, 3.0, 3.1, 3.14]}, "next_atom_beyond_those_A": 4.19, "Voronoi_volume_A3": 13.2}, "nearest_atom_to_that_site_now_A": 2.46, "over_the_lowest_form_eV": {"r²SCAN": 0.04}}, {"form": "F", "emptiest_Ru_site_before_it_was_emptied": {"height_A": -3.25, "neighbours_A": {"Al": [2.48, 2.54, 2.58, 2.58, 2.58, 2.59, 2.6, 2.61], "Ru": [2.97, 2.97, 2.97, 2.99, 3.05, 3.13]}, "next_atom_beyond_those_A": 4.21, "Voronoi_volume_A3": 13.2}, "nearest_atom_to_that_site_now_A": 2.39, "over_the_lowest_form_eV": {"r²SCAN": 0.04}}, {"form": "G", "emptiest_Ru_site_before_it_was_emptied": {"height_A": -3.26, "neighbours_A": {"Al": [2.52, 2.52, 2.57, 2.57, 2.59, 2.59, 2.61, 2.61], "Ru": [2.96, 2.96, 2.99, 2.99, 3.16, 3.16]}, "next_atom_beyond_those_A": 4.2, "Voronoi_volume_A3": 13.3}, "nearest_atom_to_that_site_now_A": 2.49, "over_the_lowest_form_eV": {"r²SCAN": 0.06}}, {"form": "H", "emptiest_Ru_site_before_it_was_emptied": {"height_A": -3.25, "neighbours_A": {"Al": [2.48, 2.54, 2.57, 2.58, 2.58, 2.59, 2.6, 2.61], "Ru": [2.97, 2.97, 2.97, 2.99, 3.05, 3.13]}, "next_atom_beyond_those_A": 4.2, "Voronoi_volume_A3": 13.2}, "nearest_atom_to_that_site_now_A": 2.38, "over_the_lowest_form_eV": {"r²SCAN": 0.08}}, {"form": "I", "emptiest_Ru_site_before_it_was_emptied": {"height_A": -3.24, "neighbours_A": {"Al": [2.52, 2.52, 2.58, 2.58, 2.59, 2.59, 2.61, 2.61], "Ru": [2.97, 2.97, 2.99, 2.99, 3.06, 3.07]}, "next_atom_beyond_those_A": 4.22, "Voronoi_volume_A3": 13.2}, "nearest_atom_to_that_site_now_A": 2.47, "over_the_lowest_form_eV": {"r²SCAN": 0.09}}], "main_hops": [{"hop": 1, "between_forms": ["A", "G"], "atoms_that_move_A": [["Ru", 2.94], ["Ru", 2.92]], "Ru_at_the_top": {"height_A": -4.35, "neighbours_A": {"Al": [2.38, 2.39, 2.4, 2.4]}, "next_atom_beyond_those_A": 3.25, "Voronoi_volume_A3": 17.6}, "top_over_its_two_ends_eV": {"r²SCAN": [1.89, 1.84]}, "top_over_the_lowest_form_eV": {"r²SCAN": 1.89}}, {"hop": 2, "between_forms": ["D", "G"], "atoms_that_move_A": [["Ru", 2.94], ["Ru", 2.92]], "Ru_at_the_top": {"height_A": -3.23, "neighbours_A": {"Al": [2.54, 2.54, 2.54, 2.55, 2.59, 2.6, 2.61, 2.63], "Ru": [2.98, 3.03, 3.03, 3.06, 3.16, 3.29]}, "next_atom_beyond_those_A": 4.16, "Voronoi_volume_A3": 13.6}, "top_over_its_two_ends_eV": {"r²SCAN": [1.87, 1.85]}, "top_over_the_lowest_form_eV": {"r²SCAN": 1.91}}, {"hop": 3, "between_forms": ["D", "F"], "atoms_that_move_A": [["Ru", 2.99], ["Ru", 2.97]], "Ru_at_the_top": {"height_A": -4.35, "neighbours_A": {"Al": [2.38, 2.38, 2.38, 2.39]}, "next_atom_beyond_those_A": 3.25, "Voronoi_volume_A3": 17.5}, "top_over_its_two_ends_eV": {"r²SCAN": [1.96, 1.95]}, "top_over_the_lowest_form_eV": {"r²SCAN": 1.99}}, {"hop": 4, "between_forms": ["A", "H"], "atoms_that_move_A": [["Ru", 2.98], ["Ru", 2.97]], "Ru_at_the_top": {"height_A": -4.36, "neighbours_A": {"Al": [2.38, 2.38, 2.38, 2.39]}, "next_atom_beyond_those_A": 3.24, "Voronoi_volume_A3": 17.5}, "top_over_its_two_ends_eV": {"r²SCAN": [2.0, 1.92]}, "top_over_the_lowest_form_eV": {"r²SCAN": 2.0}}, {"hop": 5, "between_forms": ["I", "C"], "atoms_that_move_A": [["Ru", 2.96], ["Ru", 2.93]], "Ru_at_the_top": {"height_A": -4.33, "neighbours_A": {"Al": [2.38, 2.38, 2.39, 2.39]}, "next_atom_beyond_those_A": 3.26, "Voronoi_volume_A3": 17.6}, "top_over_its_two_ends_eV": {"r²SCAN": [1.94, 2.01]}, "top_over_the_lowest_form_eV": {"r²SCAN": 2.03}}, {"hop": 6, "between_forms": ["I", "B"], "atoms_that_move_A": [["Ru", 2.97], ["Ru", 2.92]], "Ru_at_the_top": {"height_A": -4.33, "neighbours_A": {"Al": [2.38, 2.38, 2.38, 2.39]}, "next_atom_beyond_those_A": 3.25, "Voronoi_volume_A3": 17.6}, "top_over_its_two_ends_eV": {"r²SCAN": [1.95, 2.02]}, "top_over_the_lowest_form_eV": {"r²SCAN": 2.04}}, {"hop": 7, "between_forms": ["A", "F"], "atoms_that_move_A": [["Ru", 2.92]], "Ru_at_the_top": {"height_A": -3.26, "neighbours_A": {"Al": [2.37, 2.38, 2.38, 2.38]}, "next_atom_beyond_those_A": 3.25, "Voronoi_volume_A3": 17.6}, "top_over_its_two_ends_eV": {"r²SCAN": [2.49, 2.45]}, "top_over_the_lowest_form_eV": {"r²SCAN": 2.49}}], "lowest_route_along_[001]": {"hops_in_a_repeat": 4, "repeat_A": {"[001]": 2.98, "[1-10]": 12.66}, "highest_hop": 7, "migration_barrier_eV": {"r²SCAN": 2.49, "PBEsol": 2.53, "RPBE": 2.3}}, "lowest_route_along_[1-10]": {"hops_in_a_repeat": 10, "repeat_A": {"[001]": 0.0, "[1-10]": 42.18}, "highest_hop": 6, "migration_barrier_eV": {"r²SCAN": 2.04, "PBEsol": 2.16, "RPBE": 1.92}}}], "result": {"in the perfect crystal": {"migration_barrier_eV": {"r²SCAN": 2.11, "PBEsol": 2.19, "RPBE": 1.96}}, "along [001]": {"migration_barrier_eV": {"r²SCAN": 2.49, "PBEsol": 2.53, "RPBE": 2.3}}, "along [1-10]": {"migration_barrier_eV": {"r²SCAN": 2.04, "PBEsol": 2.16, "RPBE": 1.92}}, "segregation_energy_eV_negative_if_bound": {"r²SCAN": -0.15, "PBEsol": -0.18, "RPBE": -0.15}, "easiest_top_over_the_lowest_state_in_the_perfect_crystal_eV": {"r²SCAN": 1.89, "PBEsol": 1.98, "RPBE": 1.77}, "easiest_direction_less_the_perfect_crystal_eV": {"r²SCAN": -0.07, "PBEsol": -0.03, "RPBE": -0.04}, "agreement": "In r²SCAN the migration barrier is lower along the interface. In PBEsol and RPBE the difference is within 0.05 eV of zero. They span 0.04 eV, or 57% of the largest.", "with_the_segregation_energy_counted": {"about": "That difference plus the segregation energy is the change in the activation energy of the flux that this defect carries, while it's dilute and in equilibrium with the perfect crystal. A strongly bound one soon fills its sites, and then gains less. Another defect may carry more.", "easiest_direction_less_the_perfect_crystal_eV": {"r²SCAN": -0.21, "PBEsol": -0.21, "RPBE": -0.19}, "agreement": "The methods agree on the sign. In r²SCAN, PBEsol and RPBE that flux has a lower activation energy along the interface. They span 0.02 eV, or 10% of the largest."}, "log10_rates": {"about": "The common logarithm of (kT/h) exp(−E/kT), per second, with that migration barrier as E. The prefactor is assumed, and entropies and correlation are left out, so it may be off by a few powers of ten. It's for a defect that is already there.", "at_100_C": {"easiest direction": {"r²SCAN": -14.7, "PBEsol": -16.3, "RPBE": -13.0, "spread": 3.3}, "perfect crystal": {"r²SCAN": -15.6, "PBEsol": -16.7, "RPBE": -13.6, "spread": 3.1}}, "at_400_C": {"easiest direction": {"r²SCAN": -2.1, "PBEsol": -3.0, "RPBE": -1.2, "spread": 1.8}, "perfect crystal": {"r²SCAN": -2.7, "PBEsol": -3.2, "RPBE": -1.5, "spread": 1.7}}}}, "structures": {"of": "the Ru vacancy, at the interface, relaxed in r²SCAN", "cell_A": [[8.9482, 4.2182, 0.0], [-2.9827, 12.6547, 0.0], [-0.1492, -0.9537, 22.2344]], "interface_at_z_A": 11.12, "symbols": "Al Al Al Al Al Al Al Al Al Al Ti Ti Ti Ti Ti Ti Ti Ti Ti Ti Ti Ti Ti Ti Ti Ti Ti Ti Ru Ru Ru Ru Ru Ru Ru Ru Ru Ru Al Al Al Al Al Al Al Al Al Al Al Al Al Al Al Al Al Al Al Al Al Al Al Al Al Al Al Al Al Al Al Al Al Al Al Al Al Al Al Al Al Al Al Al Al Al Al Al Al Al Ti Ti Ti Ti Ti Ti Ti Ti Ti Ti Ti Ti Ti Ti Ti Ti Ti Ti Ti Ti Ti Ti Ti Ti Ti Ti Ti Ti Ti Ti Ti Ti Ti Ti Ti Ti Ti Ti Ti Ti Ti Ti Ti Ti Ti Ti Ti Ti Ti Ti Ti Ti Ti Ti Ru Ru Ru Ru Ru Ru Ru Ru Ru Ru Ru Ru Ru Ru Ru Ru Ru Ru Ru Ru Ru Ru Ru Ru Ru Ru Ru Ru Ru Ru Ru Ru Ru Ru Ru Ru Ru Ru Ru Ru Ru Ru Ru Ru Ru Ru Ru Ru Ru", "lowest_form_A": [[1.38, 1.24, 21.7], [1.42, 5.46, 21.79], [1.3, 9.68, 21.8], [4.34, 1.22, 21.7], [4.41, 5.44, 21.79], [4.32, 9.67, 21.76], [4.3, 13.88, 21.74], [7.38, 5.45, 21.75], [-1.6, 5.46, 21.75], [-1.68, 9.68, 21.79], [5.66, 13.47, 19.33], [6.72, 10.92, 19.28], [-1.22, 3.97, 19.33], [-0.05, 1.44, 19.28], [3.97, 11.2, 19.32], [4.97, 8.47, 19.32], [6.04, 5.85, 19.37], [7.35, 3.35, 19.55], [1.17, 11.45, 19.47], [2.27, 8.81, 19.4], [3.26, 6.08, 19.41], [4.46, 3.52, 19.54], [2.78, 13.7, 19.25], [-0.48, 9.04, 19.4], [0.5, 6.36, 19.38], [1.59, 3.73, 19.47], [2.86, 1.25, 19.24], [-1.7, 11.62, 19.53], [-0.14, -0.89, 21.57], [-0.09, 3.38, 21.46], [-0.14, 7.58, 21.45], [-0.17, 11.75, 21.54], [2.89, 3.37, 21.54], [2.87, 7.56, 21.46], [2.82, 11.73, 21.48], [5.86, 3.34, 21.57], [5.86, 7.55, 21.42], [5.82, 11.78, 21.43], [1.53, 4.3, 1.52], [1.51, 8.51, 1.51], [1.5, 12.73, 1.52], [4.5, 4.29, 1.54], [4.5, 8.51, 1.5], [4.49, 12.72, 1.49], [7.48, 4.29, 1.54], [7.5, 8.52, 1.49], [-1.48, 8.51, 1.5], [-1.48, 12.73, 1.54], [1.52, 6.4, 3.67], [1.51, 10.62, 3.67], [4.5, 2.18, 3.64], [4.51, 6.4, 3.68], [4.5, 10.61, 3.67], [4.49, 14.83, 3.67], [7.49, 6.4, 3.67], [-1.46, 6.4, 3.67], [-1.49, 10.62, 3.67], [1.52, 2.18, 3.65], [1.51, 8.51, 5.73], [1.52, 12.72, 5.69], [4.51, 4.3, 5.75], [4.5, 8.52, 5.71], [4.49, 12.73, 5.7], [7.47, 4.29, 5.73], [7.5, 8.51, 5.72], [-1.48, 8.51, 5.73], [-1.48, 12.72, 5.72], [1.52, 4.3, 5.74], [1.52, 10.59, 7.89], [4.5, 2.21, 7.84], [4.51, 6.39, 7.88], [4.49, 10.6, 7.88], [4.48, 14.83, 7.87], [7.5, 6.41, 7.85], [-1.46, 6.41, 7.89], [-1.5, 10.59, 7.89], [1.51, 2.19, 7.84], [1.53, 6.4, 7.9], [1.38, 12.73, 9.76], [4.53, 4.3, 9.92], [4.54, 8.49, 9.82], [4.42, 12.72, 9.82], [7.47, 4.27, 9.93], [7.54, 8.49, 9.83], [-1.52, 8.48, 9.87], [-1.5, 12.72, 9.86], [1.55, 4.3, 9.88], [1.55, 8.49, 9.86], [4.29, 14.49, 12.12], [5.39, 11.87, 12.23], [6.36, 9.16, 12.21], [7.57, 6.58, 12.09], [2.62, 12.14, 12.17], [3.62, 9.41, 12.22], [4.71, 6.76, 12.18], [6.0, 4.3, 12.39], [-0.16, 12.36, 12.23], [0.92, 9.76, 12.28], [1.91, 7.02, 12.32], [3.09, 4.52, 12.36], [4.4, 2.04, 12.08], [-1.85, 10.04, 12.28], [-0.83, 7.29, 12.33], [0.22, 4.73, 12.28], [1.5, 2.2, 12.08], [-0.04, -0.1, 12.36], [5.55, 13.46, 14.53], [6.66, 10.83, 14.59], [-1.15, 4.04, 14.58], [0.05, 1.53, 14.53], [3.87, 11.09, 14.54], [5.0, 8.47, 14.58], [6.18, 5.95, 14.56], [7.39, 3.37, 14.64], [1.08, 11.36, 14.58], [2.2, 8.71, 14.62], [3.37, 6.15, 14.62], [4.52, 3.6, 14.64], [2.74, 13.72, 14.48], [-0.59, 8.97, 14.59], [0.55, 6.36, 14.64], [1.68, 3.82, 14.62], [2.88, 1.3, 14.5], [-1.7, 11.6, 14.63], [4.2, 14.4, 17.0], [5.33, 11.85, 16.97], [6.47, 9.25, 17.02], [7.58, 6.62, 16.99], [2.51, 12.06, 17.0], [3.68, 9.51, 17.0], [4.8, 6.87, 17.02], [5.98, 4.26, 17.11], [-0.29, 12.26, 17.06], [0.88, 9.74, 17.03], [2.01, 7.14, 17.07], [3.14, 4.5, 17.12], [4.33, 1.96, 16.97], [-1.92, 9.95, 17.03], [-0.79, 7.39, 17.02], [0.34, 4.76, 17.08], [1.47, 2.18, 16.98], [-0.13, -0.19, 17.1], [0.04, 2.19, 1.52], [0.03, 6.41, 1.54], [0.0, 10.62, 1.56], [3.0, 2.18, 1.5], [3.02, 6.4, 1.56], [3.0, 10.62, 1.55], [2.99, 14.83, 1.52], [6.01, 6.41, 1.55], [5.99, 10.62, 1.53], [5.96, 14.83, 1.54], [0.03, 4.3, 3.62], [0.02, 8.51, 3.62], [0.02, 12.73, 3.64], [3.01, 4.29, 3.64], [3.01, 8.51, 3.61], [3.01, 12.72, 3.6], [5.99, 4.29, 3.63], [6.0, 8.51, 3.61], [5.98, 12.72, 3.61], [0.02, 0.07, 3.63], [0.03, 6.41, 5.78], [0.02, 10.63, 5.79], [3.01, 2.17, 5.76], [3.01, 6.4, 5.77], [3.0, 10.62, 5.78], [2.99, 14.83, 5.76], [6.0, 6.4, 5.76], [5.99, 10.62, 5.77], [5.99, 14.84, 5.78], [0.04, 2.17, 5.77], [0.02, 8.53, 7.87], [3.03, 4.28, 7.88], [3.01, 8.49, 7.83], [2.95, 12.72, 7.82], [6.01, 4.3, 7.89], [6.01, 8.51, 7.82], [5.96, 12.71, 7.85], [0.04, 0.06, 7.87], [0.04, 4.31, 7.84], [0.0, 10.59, 10.2], [2.98, 2.17, 10.05], [3.05, 6.43, 10.16], [2.97, 10.63, 10.15], [2.95, 14.79, 10.06], [6.03, 6.43, 10.09], [5.97, 10.58, 10.16], [5.96, 14.79, 10.13], [0.05, 2.18, 10.05], [0.03, 6.4, 10.19]], "top_of_the_easiest_route_A": [[1.38, 1.24, 21.7], [1.42, 5.46, 21.79], [1.3, 9.68, 21.8], [4.34, 1.22, 21.7], [4.41, 5.44, 21.79], [4.32, 9.67, 21.76], [4.3, 13.88, 21.74], [7.38, 5.45, 21.75], [-1.6, 5.46, 21.75], [-1.68, 9.68, 21.79], [5.66, 13.47, 19.33], [6.72, 10.92, 19.28], [-1.22, 3.97, 19.33], [-0.05, 1.44, 19.28], [3.97, 11.2, 19.32], [4.97, 8.47, 19.32], [6.04, 5.85, 19.37], [7.35, 3.35, 19.55], [1.17, 11.45, 19.47], [2.27, 8.81, 19.4], [3.26, 6.08, 19.41], [4.46, 3.52, 19.54], [2.78, 13.7, 19.25], [-0.48, 9.04, 19.4], [0.5, 6.36, 19.38], [1.59, 3.73, 19.47], [2.86, 1.25, 19.24], [-1.7, 11.62, 19.53], [-0.14, -0.89, 21.57], [-0.09, 3.38, 21.46], [-0.14, 7.58, 21.45], [-0.17, 11.75, 21.54], [2.89, 3.37, 21.54], [2.87, 7.56, 21.46], [2.82, 11.73, 21.48], [5.86, 3.34, 21.57], [5.86, 7.55, 21.42], [5.82, 11.78, 21.43], [1.49, 4.29, 1.49], [1.53, 8.51, 1.51], [1.51, 12.72, 1.51], [4.52, 4.29, 1.54], [4.5, 8.51, 1.49], [4.48, 12.72, 1.5], [7.46, 4.29, 1.54], [7.5, 8.51, 1.48], [-1.49, 8.5, 1.49], [-1.46, 12.72, 1.51], [1.52, 6.4, 3.68], [1.52, 10.6, 3.68], [4.47, 2.17, 3.64], [4.52, 6.38, 3.71], [4.49, 10.62, 3.68], [4.49, 14.81, 3.64], [7.48, 6.37, 3.68], [-1.46, 6.4, 3.67], [-1.47, 10.6, 3.66], [1.5, 2.17, 3.64], [1.52, 8.49, 5.72], [1.51, 12.73, 5.73], [4.3, 4.15, 5.6], [4.51, 8.48, 5.74], [4.48, 12.72, 5.72], [7.66, 4.15, 5.6], [7.5, 8.49, 5.74], [-1.45, 8.47, 5.72], [-1.48, 12.68, 5.7], [1.5, 4.27, 5.7], [1.48, 10.66, 7.9], [4.47, 2.2, 7.82], [4.34, 6.55, 8.02], [4.51, 10.64, 7.88], [4.48, 14.86, 7.84], [7.67, 6.55, 7.99], [-1.46, 6.41, 7.88], [-1.49, 10.63, 7.9], [1.53, 2.22, 7.86], [1.53, 6.46, 7.91], [1.44, 12.76, 9.83], [4.57, 4.34, 9.84], [4.54, 8.55, 9.84], [4.45, 12.74, 9.81], [7.41, 4.33, 9.82], [7.57, 8.54, 9.85], [-1.51, 8.52, 9.87], [-1.53, 12.75, 9.86], [1.6, 4.32, 9.88], [1.52, 8.54, 9.9], [4.27, 14.49, 12.12], [5.39, 11.88, 12.23], [6.38, 9.21, 12.23], [7.57, 6.61, 12.12], [2.61, 12.1, 12.24], [3.62, 9.43, 12.24], [4.73, 6.8, 12.19], [6.01, 4.32, 12.32], [-0.16, 12.37, 12.26], [0.91, 9.77, 12.33], [1.92, 7.04, 12.36], [3.12, 4.54, 12.35], [4.4, 2.04, 12.08], [-1.86, 10.05, 12.27], [-0.83, 7.32, 12.33], [0.24, 4.75, 12.28], [1.53, 2.22, 12.13], [-0.06, -0.08, 12.31], [5.55, 13.47, 14.53], [6.67, 10.84, 14.59], [-1.14, 4.05, 14.58], [0.05, 1.53, 14.53], [3.88, 11.09, 14.56], [5.01, 8.47, 14.59], [6.18, 5.94, 14.55], [7.39, 3.38, 14.61], [1.08, 11.36, 14.62], [2.21, 8.72, 14.64], [3.37, 6.16, 14.63], [4.54, 3.6, 14.62], [2.74, 13.72, 14.49], [-0.59, 8.98, 14.6], [0.54, 6.37, 14.65], [1.69, 3.83, 14.62], [2.9, 1.31, 14.52], [-1.71, 11.61, 14.62], [4.2, 14.4, 17.0], [5.33, 11.86, 16.98], [6.48, 9.26, 17.02], [7.58, 6.62, 16.99], [2.52, 12.06, 17.01], [3.68, 9.52, 17.0], [4.8, 6.87, 17.02], [5.98, 4.26, 17.1], [-0.3, 12.27, 17.06], [0.88, 9.75, 17.05], [2.01, 7.14, 17.07], [3.15, 4.5, 17.11], [4.33, 1.97, 16.97], [-1.92, 9.96, 17.03], [-0.79, 7.4, 17.02], [0.34, 4.76, 17.08], [1.47, 2.19, 16.99], [-0.14, -0.18, 17.09], [0.03, 2.18, 1.52], [0.03, 6.41, 1.54], [0.01, 10.6, 1.56], [3.0, 2.18, 1.5], [3.02, 6.4, 1.57], [3.0, 10.62, 1.55], [2.99, 14.83, 1.52], [6.01, 6.42, 1.58], [5.99, 10.61, 1.54], [5.96, 14.82, 1.53], [-0.01, 4.28, 3.62], [0.03, 8.5, 3.61], [0.02, 12.71, 3.62], [2.96, 4.29, 3.57], [3.04, 8.49, 3.63], [3.0, 12.73, 3.63], [5.98, 4.28, 3.68], [5.99, 8.52, 3.62], [5.99, 12.72, 3.61], [0.05, 0.06, 3.57], [0.04, 6.4, 5.78], [0.02, 10.6, 5.78], [2.95, 2.13, 5.75], [3.05, 6.38, 5.8], [3.0, 10.61, 5.79], [2.99, 14.9, 5.76], [5.98, 5.35, 6.79], [5.99, 10.59, 5.77], [6.02, 14.77, 5.77], [-0.02, 2.15, 5.78], [0.02, 8.53, 7.87], [-0.03, 12.73, 7.84], [3.08, 4.34, 7.84], [2.98, 8.58, 7.85], [2.98, 12.76, 7.84], [6.01, 8.46, 7.84], [5.99, 12.73, 7.83], [-0.04, 0.1, 7.84], [0.1, 4.36, 7.86], [-0.02, 10.64, 10.21], [3.01, 2.21, 10.06], [3.04, 6.47, 10.21], [2.99, 10.66, 10.18], [2.98, 14.85, 10.08], [6.03, 6.46, 10.07], [6.0, 10.61, 10.16], [5.92, 14.83, 10.13], [0.07, 2.22, 10.11], [0.05, 6.42, 10.2]]}, "run_times": ["search for forms and paths on the learned potential PET-MAD (191 atoms): 9,791 s on 16 vCPUs (AMD EPYC).", "r²SCAN relaxations of forms, paths and saddles in the DFT code, 38 runs (127 to 191 atoms): 159 to 10,949 s each on 8 vCPUs (AMD EPYC, AMD EPYC 9755, Intel Xeon).", "search for forms and paths on the learned potential PET-MAD, 7 runs (127 to 191 atoms): 3 to 650 s each on 8 vCPUs (AMD EPYC, Intel Xeon).", "r²SCAN single point, with a search for lower electronic states, in the DFT code, 14 runs (191 atoms): 57 to 73 s each on one H100.", "r²SCAN single point, with a search for lower electronic states, in the DFT code, 2 runs (191 atoms): 1,184 to 1,416 s each on 16 vCPUs (AMD EPYC).", "PBEsol stresses of the perfect crystal, for its lattice, in the DFT code (2 atoms): 5 s on 16 vCPUs (AMD EPYC).", "PBEsol single point, with a search for lower electronic states, in the DFT code, 5 runs (191 atoms): 423 to 1,006 s each on 16 vCPUs (AMD EPYC, Intel Xeon).", "RPBE stresses of the perfect crystal, for its lattice, in the DFT code (2 atoms): 5 s on 16 vCPUs (AMD EPYC).", "RPBE single point, with a search for lower electronic states, in the DFT code, 5 runs (191 atoms): 457 to 1,861 s each on 16 vCPUs (AMD EPYC, Intel Xeon).", "r²SCAN single point, with a search for lower electronic states, in the DFT code, 11 runs (127 to 192 atoms): 28 to 64 s each on one H200.", "PBEsol single point, with a search for lower electronic states, in the DFT code, 4 runs (127 to 192 atoms): 17 to 25 s each on one H200.", "RPBE single point, with a search for lower electronic states, in the DFT code, 4 runs (127 to 192 atoms): 17 to 30 s each on one H200."]}